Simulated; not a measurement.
{"series": "Ordered monolayers: R–PO(OH)₂ → RPO₃H* + ½ H₂; bare Co(0001); 3.17 molecules per nm²", "what_changes": "the tail", "about": "These values are gathered from the members' own records, and the series may have further members that aren't given here. A pair of members is compared in the methods that have both. The methods disagree on it if two put it in opposite orders, each by more than any stated margin, and it's otherwise too close to tell if one is within that margin. Signs are counted likewise. A percentage is null where the mean size is within the margin. Agreement between methods doesn't show that they're right.", "quantities": [{"quantity": "the energy of the equation, per molecule, in eV", "methods_and_checks": ["Plane-wave PAW DFT in VASP 6.6.1, at 0 K with no vibrations. rev-vdW-DF2 relaxed the structures, and r²SCAN+rVV10, optB88-vdW and BEEF-vdW are single points on those. These calculations missed our marks against measured monolayers, as their changes of work function are off by 69 to 87%, mostly too negative, and their energies are unchecked. A second, harder search of 55 random layers found a packing over 0.1 eV lower for 3 of them, by up to 0.3 eV (16%). It moved their changes of work function, which depend strongly on the packing, by about 0.14 eV (12%) on average, and by up to 1.6 eV."], "members": [{"member": "R = ethyl", "rev-vdW-DF2": -1.74, "r²SCAN+rVV10": -1.84, "optB88-vdW": -1.92, "BEEF-vdW": -1.29}, {"member": "R = butyl", "rev-vdW-DF2": -1.92, "r²SCAN+rVV10": -2.06, "optB88-vdW": -2.15, "BEEF-vdW": -1.34}, {"member": "R = 1H,1H,2H,2H-perfluorohexyl", "rev-vdW-DF2": -2.0, "r²SCAN+rVV10": -2.21, "optB88-vdW": -2.41, "BEEF-vdW": -1.67}, {"member": "R = phenyl", "note": "A ring has leant over, and binds the metal through its own carbons, so its values are unlike an upright layer's, which in BEEF-vdW is often the lower.", "rev-vdW-DF2": -2.32, "r²SCAN+rVV10": -2.41, "optB88-vdW": -2.36, "BEEF-vdW": -1.14}, {"member": "R = benzyl", "note": "A ring has leant over, and binds the metal through its own carbons, so its values are unlike an upright layer's, which in BEEF-vdW is often the lower.", "rev-vdW-DF2": -2.27, "r²SCAN+rVV10": -2.39, "optB88-vdW": -2.32, "BEEF-vdW": -0.98}, {"member": "R = octyl", "rev-vdW-DF2": -2.22, "r²SCAN+rVV10": -2.34, "optB88-vdW": -2.59, "BEEF-vdW": -1.62}, {"member": "R = 1H,1H,2H,2H-perfluorodecyl", "rev-vdW-DF2": -2.25, "r²SCAN+rVV10": -2.58, "optB88-vdW": -2.89, "BEEF-vdW": -2.03}, {"member": "R = 11-aminoundecyl", "rev-vdW-DF2": -2.61, "r²SCAN+rVV10": -2.76, "optB88-vdW": -3.12, "BEEF-vdW": -1.87}, {"member": "R = 11-hydroxyundecyl", "rev-vdW-DF2": -2.58, "r²SCAN+rVV10": -2.72, "optB88-vdW": -3.07, "BEEF-vdW": -1.92}, {"member": "R = undec-10-enyl", "rev-vdW-DF2": -2.47, "r²SCAN+rVV10": -2.61, "optB88-vdW": -2.94, "BEEF-vdW": -1.77}, {"member": "R = undecyl", "rev-vdW-DF2": -2.48, "r²SCAN+rVV10": -2.6, "optB88-vdW": -2.95, "BEEF-vdW": -1.84}, {"member": "R = 12,12,12-trifluorododecyl", "rev-vdW-DF2": -2.54, "r²SCAN+rVV10": -2.8, "optB88-vdW": -3.09, "BEEF-vdW": -1.68}, {"member": "R = biphenyl-4-yl", "rev-vdW-DF2": -2.36, "r²SCAN+rVV10": -2.54, "optB88-vdW": -2.72, "BEEF-vdW": -1.7}, {"member": "R = dodecyl", "rev-vdW-DF2": -2.58, "r²SCAN+rVV10": -2.71, "optB88-vdW": -3.09, "BEEF-vdW": -1.91}, {"member": "R = octadecyl", "rev-vdW-DF2": -3.11, "r²SCAN+rVV10": -3.25, "optB88-vdW": -3.85, "BEEF-vdW": -2.29}], "agreement": {"margin": 0.1, "all methods": {"on_each_member's_sign": {"agree": 15, "disagree": 0}, "on_each_pair's_order": {"agree": 59, "disagree": 14, "too_close_to_tell": 32}}, "r²SCAN+rVV10 against rev-vdW-DF2": {"on_each_member's_sign": {"agree": 15, "disagree": 0}, "on_each_pair's_order": {"agree": 79, "disagree": 0, "too_close_to_tell": 26}, "mean_difference": -0.158, "mean_absolute_difference_as_percent_of_the_mean_size": 6.7, "mean_absolute_difference_in_changes_between_members_as_percent_of_their_mean_size": 17.6}, "optB88-vdW against rev-vdW-DF2": {"on_each_member's_sign": {"agree": 15, "disagree": 0}, "on_each_pair's_order": {"agree": 80, "disagree": 1, "too_close_to_tell": 24}, "mean_difference": -0.401, "mean_absolute_difference_as_percent_of_the_mean_size": 17.0, "mean_absolute_difference_in_changes_between_members_as_percent_of_their_mean_size": 62.3}, "BEEF-vdW against rev-vdW-DF2": {"on_each_member's_sign": {"agree": 15, "disagree": 0}, "on_each_pair's_order": {"agree": 61, "disagree": 13, "too_close_to_tell": 31}, "mean_difference": 0.693, "mean_absolute_difference_as_percent_of_the_mean_size": 29.3, "mean_absolute_difference_in_changes_between_members_as_percent_of_their_mean_size": 82.8}}}, {"quantity": "the change of work function, in eV", "methods_and_checks": ["Plane-wave PAW DFT in VASP 6.6.1, at 0 K with no vibrations. rev-vdW-DF2 relaxed the structures, and r²SCAN+rVV10, optB88-vdW and BEEF-vdW are single points on those. These calculations missed our marks against measured monolayers, as their changes of work function are off by 69 to 87%, mostly too negative, and their energies are unchecked. A second, harder search of 55 random layers found a packing over 0.1 eV lower for 3 of them, by up to 0.3 eV (16%). It moved their changes of work function, which depend strongly on the packing, by about 0.14 eV (12%) on average, and by up to 1.6 eV."], "members": [{"member": "R = ethyl", "rev-vdW-DF2": -1.53, "r²SCAN+rVV10": -1.59, "optB88-vdW": -1.5, "BEEF-vdW": -1.36}, {"member": "R = butyl", "rev-vdW-DF2": -1.96, "r²SCAN+rVV10": -2.0, "optB88-vdW": -1.91, "BEEF-vdW": -1.8}, {"member": "R = 1H,1H,2H,2H-perfluorohexyl", "rev-vdW-DF2": -0.23, "r²SCAN+rVV10": -0.28, "optB88-vdW": -0.16, "BEEF-vdW": -0.06}, {"member": "R = phenyl", "note": "A ring has leant over, and binds the metal through its own carbons, so its values are unlike an upright layer's, which in BEEF-vdW is often the lower.", "rev-vdW-DF2": -0.46, "r²SCAN+rVV10": -0.53, "optB88-vdW": -0.42, "BEEF-vdW": -0.27}, {"member": "R = benzyl", "note": "A ring has leant over, and binds the metal through its own carbons, so its values are unlike an upright layer's, which in BEEF-vdW is often the lower.", "rev-vdW-DF2": -0.59, "r²SCAN+rVV10": -0.67, "optB88-vdW": -0.53, "BEEF-vdW": -0.4}, {"member": "R = octyl", "rev-vdW-DF2": -1.08, "r²SCAN+rVV10": -1.15, "optB88-vdW": -1.04, "BEEF-vdW": -0.93}, {"member": "R = 1H,1H,2H,2H-perfluorodecyl", "rev-vdW-DF2": 0.0, "r²SCAN+rVV10": -0.05, "optB88-vdW": 0.05, "BEEF-vdW": 0.18}, {"member": "R = 11-aminoundecyl", "rev-vdW-DF2": -1.61, "r²SCAN+rVV10": -1.68, "optB88-vdW": -1.56, "BEEF-vdW": -1.45}, {"member": "R = 11-hydroxyundecyl", "rev-vdW-DF2": -0.56, "r²SCAN+rVV10": -0.62, "optB88-vdW": -0.51, "BEEF-vdW": -0.42}, {"member": "R = undec-10-enyl", "rev-vdW-DF2": -0.94, "r²SCAN+rVV10": -0.99, "optB88-vdW": -0.9, "BEEF-vdW": -0.8}, {"member": "R = undecyl", "rev-vdW-DF2": -1.02, "r²SCAN+rVV10": -1.1, "optB88-vdW": -0.97, "BEEF-vdW": -0.87}, {"member": "R = 12,12,12-trifluorododecyl", "rev-vdW-DF2": -0.24, "r²SCAN+rVV10": -0.32, "optB88-vdW": -0.2, "BEEF-vdW": -0.1}, {"member": "R = biphenyl-4-yl", "rev-vdW-DF2": -1.58, "r²SCAN+rVV10": -1.68, "optB88-vdW": -1.54, "BEEF-vdW": -1.43}, {"member": "R = dodecyl", "rev-vdW-DF2": -1.09, "r²SCAN+rVV10": -1.15, "optB88-vdW": -1.05, "BEEF-vdW": -0.95}, {"member": "R = octadecyl", "rev-vdW-DF2": -1.09, "r²SCAN+rVV10": -1.17, "optB88-vdW": -1.04, "BEEF-vdW": -0.94}], "agreement": {"margin": 0.3, "all methods": {"on_each_member's_sign": {"agree": 11, "disagree": 0, "too_close_to_tell": 4}, "on_each_pair's_order": {"agree": 82, "disagree": 0, "too_close_to_tell": 23}}, "r²SCAN+rVV10 against rev-vdW-DF2": {"on_each_member's_sign": {"agree": 12, "disagree": 0, "too_close_to_tell": 3}, "on_each_pair's_order": {"agree": 83, "disagree": 0, "too_close_to_tell": 22}, "mean_difference": -0.0667, "mean_absolute_difference_as_percent_of_the_mean_size": 7.2, "mean_absolute_difference_in_changes_between_members_as_percent_of_their_mean_size": 2.7}, "optB88-vdW against rev-vdW-DF2": {"on_each_member's_sign": {"agree": 12, "disagree": 0, "too_close_to_tell": 3}, "on_each_pair's_order": {"agree": 84, "disagree": 0, "too_close_to_tell": 21}, "mean_difference": 0.0467, "mean_absolute_difference_as_percent_of_the_mean_size": 5.0, "mean_absolute_difference_in_changes_between_members_as_percent_of_their_mean_size": 1.5}, "BEEF-vdW against rev-vdW-DF2": {"on_each_member's_sign": {"agree": 11, "disagree": 0, "too_close_to_tell": 4}, "on_each_pair's_order": {"agree": 83, "disagree": 0, "too_close_to_tell": 22}, "mean_difference": 0.159, "mean_absolute_difference_as_percent_of_the_mean_size": 17.0, "mean_absolute_difference_in_changes_between_members_as_percent_of_their_mean_size": 3.0}}}]}